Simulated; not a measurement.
{"series": "Adsorption of HCl on amorphous HfO₂, beyond DFT", "what_changes": "how the surface is ended", "about": "These values are gathered from the members' own records, and the series may have further members that aren't given here. A pair of members is compared in the methods that have both. The methods disagree on it if two put it in opposite orders, each by more than any stated margin, and it's otherwise too close to tell if one is within that margin. Signs are counted likewise. A percentage is null where the mean size is within the margin. Agreement between methods doesn't show that they're right.", "quantities": [{"quantity": "adsorption energy, in eV", "methods_and_checks": ["Plane-wave PAW DFT, with one adsorbate in a periodic slab's cell. A learned potential proposed the poses, r²SCAN+rVV10 relaxed the best, and the other functionals took its lowest structure, which they relaxed again on metals and left as it was elsewhere, so another form may be lower in them. Each value is for the lowest structure found in which the adsorbate stays whole, counted from the clean slab and the free adsorbate, and is negative for binding. A member that reacted in every start, or in effect in its lowest structure, is missing. Reactions weren't searched for and no barrier was calculated, so a member with no remark on a lower product may be only metastable too. Members can also differ in their cell, as each one's coverage shows, and unlike surfaces in their slab's thickness and in how fully they're ended. The methods beyond DFT are single points on r²SCAN+rVV10's structures. The RPA takes the whole slab and PBEsol's orbitals, and rSE adds renormalised single excitations. A CCSD(T)-corrected value is RPA+rSE's on the slab, or failing that r²SCAN+rVV10's, plus CCSD(T)'s difference from it on a capped cluster."], "members": [{"member": "amorphous HfO₂ with 6.7 F per nm²", "note": "0.8 per nm²; Cl bonded to the surface's Hf at 2.69 Å, hydrogen-bonded, with 1 Hf–F bond of the slab opened; counted from a metastable form of the clean slab; the search also met a lower product of a reaction, at -1.43 eV in r²SCAN+rVV10; in r²SCAN+rVV10 its class is unchecked against measurements; in RPA+rSE its class is unchecked against measurements", "RPA+rSE": -0.56, "RPA": -0.5, "r²SCAN+rVV10": -0.71, "rev-vdW-DF2": -0.58, "RPBE-D3": -0.5, "HSE06-D3": -0.7, "ωB97M-V": -0.56}, {"member": "amorphous HfO₂ with 6.7 OH per nm²", "note": "0.8 per nm²; hydrogen-bonded; the search also met a lower product of a reaction, at -1.62 eV in r²SCAN+rVV10; in r²SCAN+rVV10 its class is unchecked against measurements; in RPA+rSE its class is unchecked against measurements", "RPA+rSE": -0.44, "RPA": -0.33, "r²SCAN+rVV10": -0.58, "rev-vdW-DF2": -0.53, "RPBE-D3": -0.58, "HSE06-D3": -0.59, "ωB97M-V": -0.43}], "agreement": {"margin": 0.05, "all methods": {"on_each_member's_sign": {"agree": 2, "disagree": 0}, "on_each_pair's_order": {"agree": 0, "disagree": 1}}, "RPA against RPA+rSE": {"on_each_member's_sign": {"agree": 2, "disagree": 0}, "on_each_pair's_order": {"agree": 1, "disagree": 0}, "mean_difference": 0.085, "mean_absolute_difference_as_percent_of_the_mean_size": 17.0, "mean_absolute_difference_in_changes_between_members_as_percent_of_their_mean_size": 41.7}, "r²SCAN+rVV10 against RPA+rSE": {"on_each_member's_sign": {"agree": 2, "disagree": 0}, "on_each_pair's_order": {"agree": 1, "disagree": 0}, "mean_difference": -0.145, "mean_absolute_difference_as_percent_of_the_mean_size": 29.0, "mean_absolute_difference_in_changes_between_members_as_percent_of_their_mean_size": 8.3}, "rev-vdW-DF2 against RPA+rSE": {"on_each_member's_sign": {"agree": 2, "disagree": 0}, "on_each_pair's_order": {"agree": 0, "disagree": 0, "too_close_to_tell": 1}, "mean_difference": -0.055, "mean_absolute_difference_as_percent_of_the_mean_size": 11.0, "mean_absolute_difference_in_changes_between_members_as_percent_of_their_mean_size": 58.3}, "RPBE-D3 against RPA+rSE": {"on_each_member's_sign": {"agree": 2, "disagree": 0}, "on_each_pair's_order": {"agree": 0, "disagree": 1}, "mean_difference": -0.04, "mean_absolute_difference_as_percent_of_the_mean_size": 20.0, "mean_absolute_difference_in_changes_between_members_as_percent_of_their_mean_size": 166.7}, "HSE06-D3 against RPA+rSE": {"on_each_member's_sign": {"agree": 2, "disagree": 0}, "on_each_pair's_order": {"agree": 1, "disagree": 0}, "mean_difference": -0.145, "mean_absolute_difference_as_percent_of_the_mean_size": 29.0, "mean_absolute_difference_in_changes_between_members_as_percent_of_their_mean_size": 8.3}, "ωB97M-V against RPA+rSE": {"on_each_member's_sign": {"agree": 2, "disagree": 0}, "on_each_pair's_order": {"agree": 1, "disagree": 0}, "mean_difference": 0.005, "mean_absolute_difference_as_percent_of_the_mean_size": 1.0, "mean_absolute_difference_in_changes_between_members_as_percent_of_their_mean_size": 8.3}}}]}